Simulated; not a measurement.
{"formula": "Ra(OH)2·H2O", "space_group": "P2_1/m", "property": "band gap", "method": {"name": "HSE06, without phonons or spin–orbit coupling, but for the values that name the coupling", "program": "dft", "known_error": "In our tests on crystals other than halides to which it gave 4 to 6 eV, HSE06 missed 14 measured band gaps by 0.4 eV on average, nearly always too narrow, and 28 edges of absorption by as much, either way."}, "notes": ["The change that spin–orbit coupling makes to the gap is from HSE06 made self-consistent with it.", "The remaining notes are on the crystal's structure and ground state.", "Nearly all the compounds of Ra from which the hull is built are copies of like elements' compounds, so a missing competing phase is likelier than usual."], "values": {"band_gap_eV": 5.64, "gap_type": "direct", "valence_top_at": "Γ", "conduction_bottom_at": "Γ", "least_direct_gap_eV": 5.64, "band_gap_with_spin_orbit_eV": 5.58, "gap_type_with_spin_orbit": "indirect, but nearly direct", "least_direct_gap_with_spin_orbit_eV": 5.59}, "structure": {"cell": {"a": 6.388, "b": 4.291, "c": 7.304, "beta": 114.41}, "sites": [["Ra", "2e", 0.1312, 0.25, 0.2877], ["O", "2e", 0.2108, 0.25, 0.7252], ["O", "2e", 0.6209, 0.25, 0.3732], ["O", "2e", 0.7861, 0.25, 0.9122], ["H", "2e", 0.2627, 0.25, 0.8695], ["H", "2e", 0.6234, 0.25, 0.8786], ["H", "4f", 0.3294, 0.5635, 0.682]], "relaxed_in": "r²SCAN", "starting_structure": "a guess, made by putting other elements into another crystal's structure, with its cell estimated from like compounds, by learned potentials and a fit to DFT's volumes"}, "ground_state": {"method": "r²SCAN", "program": "dft", "energy_above_hull_meV_per_atom": 0, "band_gap_eV": 4.56, "band_gap_with_spin_orbit_eV": 4.52, "magnetic_order": "none"}, "run_times": {"this_property": ["HSE06 single point with band energies, 2 runs (16 atoms): 11 s (24 k-points, bands at 1 k-point) and 17 s (45 k-points, bands at 8 k-points) on 16 vCPUs (Intel Xeon).", "HSE06+SOC single point with band energies (16 atoms, 24 k-points, bands at 1 k-point): 4.0 min on 32 vCPUs (Intel Xeon).", "Together these used 2.3 vCPU-hours."]}}